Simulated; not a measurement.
{"capacitor": "A film of polar (Pca2₁) Hf₀.₅Zr₀.₅O₂ (001), 8 cation planes thick, at the polar bulk's lattice, between Cr(110) electrodes, polarised upwards, with one O moved from the film's outermost layer into the electrode at the top face", "model": "It's a periodic stack at 0 K, which starts as one domain with abrupt, coherent interfaces, though the search may move their outermost anions. One slab of the electrode joins the film's top to the next image's bottom, which shorts the capacitor. The cell's area is 79.2 Å², each plane has 6 of the film's cations, and the electrodes are strained onto it. The alloy is one ordered arrangement, with the same composition in every layer, so its gap can differ from a random alloy's. Unless a change is named, the film starts stoichiometric, with each face ending in half of a plane of O, one for each outermost cation. Polarisation is counted from the cubic fluorite's, with every O kept between its two planes of cations.", "method": "Plane-wave PAW DFT in VASP 6.6.1 at 520 eV, with 3 irreducible k-points, Gaussian smearing of 0.15 eV and no spin. For each face the learned potential PET-MAD proposed structures, from a basin-hopping search of the registry and the outermost atoms' places, at one orientation of the electrode. Where it found several low ones, they were ranked by three DFT steps each, in a film of 6 cation planes whose middle was held as in the bulk. The whole stack's atoms and its third cell vector were then relaxed in r²SCAN+rVV10, with PET-MAD proposing the steps. Every other method is a single point on that structure. In that relaxed stack PET-MAD tried 18 anions to take and 24 places for the atom. After three DFT steps its best starts had 0.00 eV and 0.14 eV over the one that was relaxed in r²SCAN+rVV10, as a neutral cell. The defect repeats every 79 Å² (1.3×10¹⁴ cm⁻²), with its nearest image 7.3 Å away. A defect can trade electrons with the electrodes, and a charged one is then a sheet of charge, which can cost more than a dilute one would. No atom enters or leaves the cell. Where atoms took each other's sites, the defect is given where it ended. The emptied site is carried with the cation planes beside it. The bands' shifts are those of the electrostatic potential at the cations. A barrier is the distance from the Fermi level to the film's band edge, extrapolated to its outermost cations along the straight line of the electrostatic potential at its middle's atoms, whose slope is the field. In a polar (001) fluorite that line is fitted with a tail from each face, which falls to 31% a plane, so its field is the one that the middle would have without the faces' distortions. r²SCAN+rVV10's edges are those of a crystal that repeats the film's middle, on a Γ-centred mesh and without spin–orbit coupling. A layer's offset is null where it lacks a fifth or more of the bulk's anions. The outermost layer has the O on both sides of the outermost cations.", "known_errors": "Against measurements of which electrode takes more oxygen from Hf₀.₅Zr₀.₅O₂, three of four pairs are in the right order, which just misses our mark. TiN rightly comes before RuO₂, Mo and Pt, but W wrongly comes after Pt, by 0.3 eV (9%). Faces of nearly the same energy can have very different barriers, and the search can miss a lower one. Between HfO₂, Hf₀.₅Zr₀.₅O₂ and ZrO₂ on one electrode, beyond the usual shift between those films, 30% of the barriers differed by over 0.25 eV (14% of their mean), and the worst by 2.5 eV, which can reverse the change on switching. So such a difference may come from the face that was found, and not from the film or electrode.", "numerical_checks": "The relaxation took 6 DFT points, and left a largest force of 0.034 eV/Å. A single point with spin gave no converged result.", "doubts": ["The electrode is strained by up to 5.4%."], "the_film's_bulk": {"lattice": "stress-free", "atoms_in_its_cell": 12, "that_cell's_r²SCAN+rVV10_edges_A": [5.245, 5.035, 5.057], "angles_deg": [90.0, 90.0, 90.0], "gaps_eV": {"r²SCAN+rVV10": 4.59, "PBEsol": 4.03, "LDA": 3.97, "RPBE": 4.14, "TASK": 5.33, "HSE06": 5.75}, "the_polar_phase's_r²SCAN+rVV10_polarisation_across_the_film_uC_per_cm2": 54.7, "its_PBEsol_optical_permittivity": 5.22}, "the_electrodes": {"crystal": "bcc Cr", "face": "Cr(110)", "r²SCAN+rVV10_bulk_a_b_c_A": [2.82, 2.82, 2.82], "principal_strains_to_fit_the_film_percent": [-0.7, -5.4], "atomic_planes": 5, "atoms_in_its_first_plane": {"Cr": 15}}, "energy_to_make_it_eV": {"r²SCAN+rVV10": 2.96, "PBEsol": 2.65, "LDA": 2.48, "RPBE": 2.98, "the_methods_agree_in_sign": "yes", "PBEsol_on_a_finer_k-mesh": 2.7}, "without_the_defect": {"outcome": "It stays polar, with 104% of the bulk's polarisation across its middle.", "r²SCAN+rVV10_barriers_at_the_bottom_and_top_eV": {"for_electrons": [1.65, 1.95], "for_holes": [2.97, 2.67]}, "r²SCAN+rVV10_upward_field_MV_per_cm": 1.7}, "r²SCAN+rVV10_surroundings": {"the_emptied_site": {"height_above_the_bottom_cation_plane_A": 18.1, "its_nearest_atoms_before_A": "Cr 1.99; Hf 2.03; Zr 2.06; Cr 2.56; O 2.65; O 2.77; O 2.83; O 2.83", "and_after_A": "Hf 1.97; Cr 1.99; Zr 2.08; Cr 2.57; O 2.60; O 2.70; O 2.73; O 2.77"}, "the_moved_or_added_atom": {"height_above_the_bottom_cation_plane_A": 20.8, "its_nearest_atoms_A": "Cr 1.87; Cr 1.88; Cr 1.95; Cr 2.00; Cr 2.03; Cr 2.05", "Bader_charge_e": -1.29, "depth_past_the_electrode's_first_plane_of_metal_A": 0.83}, "electrons_that_the_electrode's_own_atoms_gain_at_the_bottom_and_top_by_Bader": [-0.08, -0.39], "cation_planes_from_the_bottom": {"height_A": [0.0, 2.5, 5.04, 7.56, 10.09, 12.61, 15.12, 17.57], "cations'_offset_above_their_layer's_anions_A": [null, 0.28, 0.3, 0.3, 0.3, 0.31, 0.32, null], "that_offset_in_the_bulk_A": [0.29, 0.29, 0.29, 0.29, 0.29, 0.29, 0.29, 0.29], "states_at_the_Fermi_level_per_eV_and_cation": [0.1, 0.0068, 0.00031, 2.8e-05, 5.5e-05, 0.00071, 0.0096, 0.18], "cations'_mean_Bader_charge_e": [2.44, 2.67, 2.67, 2.67, 2.67, 2.67, 2.67, 2.2], "that_offset_without_the_defect_A": [null, 0.28, 0.3, 0.3, 0.31, 0.31, 0.32, null], "the_defect's_shift_of_the_bands_against_the_Fermi_level_eV": [-0.01, -0.02, -0.03, -0.04, -0.05, -0.07, -0.08, -0.09]}}, "r²SCAN+rVV10_structure": {"formula": "O96Zr24Hf24Cr75", "cell_A": [[5.247, 5.035, 0.0], [-5.242, 10.07, 0.0], [1.108, -2.228, 30.956]], "only_these_atoms_are_printed": "those within 4.5 Å of the defect", "the_emptied_site_x_y_z_A": [-0.66, 10.89, 18.1], "atoms_x_y_z_A": "Hf -0.17 9.95 15.10; Zr 2.45 2.62 15.14; O -1.90 10.94 15.70; O 0.69 11.67 15.82; O 1.30 9.13 16.43; O -1.27 13.61 16.46; O -1.29 8.65 16.50; O -3.92 8.97 16.53; Hf 0.19 2.58 17.50; Zr 2.80 4.99 17.52; Hf 0.21 7.70 17.57; O 2.23 7.00 17.57; Hf 0.13 12.62 17.58; Zr -2.38 4.86 17.60; Zr -2.52 10.09 17.63; O 4.74 5.75 17.76; O -3.12 12.03 17.77; O 1.81 11.57 18.46; Cr 2.52 7.21 19.43; Cr 4.81 5.70 19.71; Cr 2.08 2.19 19.73; Cr 0.26 5.42 19.86; Cr 1.05 10.31 19.92; Cr -1.07 11.22 20.02; Cr -1.37 8.93 20.05; Cr -3.83 7.64 20.07; Cr -0.72 13.54 20.11; Cr 2.33 4.50 20.15; Cr 0.01 3.17 20.15; Cr -3.62 9.88 20.18; Cr -2.11 4.14 20.19; Cr 0.71 8.00 20.21; O 3.18 6.13 20.80; Cr 1.56 6.21 22.05; Cr -0.53 7.17 22.06; Cr -1.25 2.45 22.07; Cr -0.88 4.90 22.08; Cr 0.17 11.88 22.09; Cr -2.29 10.59 22.10; Cr 1.21 3.81 22.10; Cr 0.87 1.49 22.10; Cr -1.94 12.86 22.13; Cr -0.20 9.59 22.13; Cr -4.72 9.22 22.14; Cr 1.90 8.59 22.14; Cr 3.72 5.08 22.26; Cr 0.35 5.51 24.12; Cr 0.70 7.85 24.13; Cr 2.80 6.85 24.15; Cr -0.01 3.16 24.15; Cr 2.43 4.50 24.17; Cr -0.36 0.82 24.18"}, "run_times": ["r²SCAN+rVV10 relaxation of the film's bulk crystal in VASP (12 atoms): 974 s on 32 vCPUs (AMD EPYC).", "r²SCAN+rVV10, PBEsol, LDA, RPBE, TASK band edges of the film's bulk crystal in VASP (12 atoms): 110 s on 32 vCPUs (AMD EPYC).", "HSE06 band edges of the film's bulk crystal in VASP (12 atoms): 2,856 s on 32 vCPUs (AMD EPYC).", "r²SCAN+rVV10 Berry phases and PBEsol optical permittivity of the film's bulk crystal in VASP (12 atoms): 1,084 s on 32 vCPUs (AMD EPYC).", "r²SCAN+rVV10 relaxation of an electrode's bulk crystal in VASP (2 atoms): 142 s on 16 vCPUs (AMD EPYC).", "search for an interface's structure with the learned potential PET-MAD, 2 runs (147 atoms): 1,001 to 1,019 s each on 32 vCPUs (AMD EPYC).", "first relaxation of a capacitor with the learned potential PET-MAD, 8 runs (183 to 219 atoms): 32 to 73 s each on 8 vCPUs (AMD EPYC, Intel Xeon).", "r²SCAN+rVV10 relaxation of a capacitor in VASP, with steps from PET-MAD, 11 runs (183 to 219 atoms): 5,856 to 14,456 s each on 32 vCPUs (AMD EPYC, Intel Xeon).", "search for a defect's site with the learned potential PET-MAD (219 atoms): 468 s on 32 vCPUs (Intel Xeon).", "r²SCAN+rVV10 single point of a capacitor in VASP, with Bader charges by critic2, 2 runs (219 atoms): 4,288 to 8,264 s each on 32 vCPUs (AMD EPYC, Intel Xeon).", "PBEsol, LDA, RPBE single points of a capacitor in VASP, 2 runs (219 atoms): 4,245 to 6,199 s each on 32 vCPUs (AMD EPYC).", "PBEsol single point of a capacitor in VASP, 2 runs (219 atoms): 3,313 to 4,078 s each on 32 vCPUs (AMD EPYC, Intel Xeon).", "r²SCAN+rVV10 single point of a capacitor with spin in VASP (219 atoms): 19,507 s on 32 vCPUs (AMD EPYC).", "r²SCAN+rVV10 single point of a capacitor with spin in VASP, with no result as it passed its time limit, 2 runs: 28,804 s each on 32 vCPUs (AMD EPYC, Intel Xeon).", "single points of a capacitor in VASP, with no result: 7,745 s on 32 vCPUs (AMD EPYC).", "r²SCAN+rVV10 band edges and Berry phase of a crystal that repeats the film's middle in VASP (12 atoms): 78 s on 32 vCPUs (AMD EPYC)."]}